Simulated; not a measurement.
{"formula": "ZrS2", "space_group": "P-3m1", "property": "infrared spectrum", "method": {"name": "r²SCAN+rVV10, from the harmonic vibrations at Γ and the Born charges, with the response to a field in r²SCAN", "program": "dft", "known_error": "In our tests of r²SCAN on 200 measured infrared and Raman lines of 41 crystals, half of the frequencies were within 1.6% and nine in ten within 7%, soft ones worst, but no intensity was compared with a measurement."}, "notes": ["By symmetry, the optical modes are A1g + Eg, seen in Raman spectra alone; and A2u + Eu, seen in infrared spectra alone.", "Only a few kinds of bond are examined in naming a mode's motion, so it may also stretch others.", "The lines are at their harmonic, transverse frequencies. Stability away from Γ wasn't calculated. Intensities are areas, averaged over directions and for a mole of the formula as it's written. A relative one has the largest as 100, and is null where symmetry forbids the line. Brackets give the direction of the field that is absorbed. Only the main shares of the kinetic energy are given.", "The remaining notes are on the crystal's structure and ground state.", "A crystal with this formula and space group has been made, but this one began from another, predicted structure, and needn't have the same arrangement of atoms.", "The gap in r²SCAN+rVV10 is typically 20 to 30% too narrow, by our tests."], "values": {"infrared_active_lines": 2, "strongest_line_cm-1": 163, "its_intensity_km_per_mol": 2360, "total_intensity_km_per_mol": 2461, "highest_polar_longitudinal_frequency_cm-1": 350, "lines": [{"frequency_cm-1": 163, "symmetry": "Eu (⊥ c)", "relative_intensity": 100, "raman_active": false, "kinetic_energy": "S 59%, Zr 41%", "motion": "stretches Zr–S"}, {"frequency_cm-1": 255, "symmetry": "Eg", "relative_intensity": null, "raman_active": true, "kinetic_energy": "S 100%"}, {"frequency_cm-1": 322, "symmetry": "A1g", "relative_intensity": null, "raman_active": true, "kinetic_energy": "S 100%"}, {"frequency_cm-1": 328, "symmetry": "A2u (∥ c)", "relative_intensity": 4, "raman_active": false, "kinetic_energy": "S 59%, Zr 41%"}]}, "structure": {"cell": {"a": 3.674, "c": 5.862}, "sites": [["Zr", "1a", 0, 0, 0], ["S", "2d", "1/3", "2/3", 0.2461]], "relaxed_in": "r²SCAN+rVV10", "starting_structure": "a guess, made by putting other elements into another crystal's structure, and relaxing or resizing it with learned potentials"}, "ground_state": {"method": "r²SCAN+rVV10", "program": "dft", "energy_above_hull_meV_per_atom": 0, "magnetic_order": "none"}, "notes_on_the_results": {"notes": ["The Born charges, as means over directions and each element's atoms, are 5.16 for Zr and −2.58 for S. A line's dipole needn't follow from the mean Born charges, since their principal values run from 1.98 to 6.75 for Zr and from −3.38 to −0.99 for S.", "The remaining notes are on the crystal's structure and ground state.", "The crystal's relaxation began in space group P-3m1 with 9 atoms in the primitive cell, and ended within 0.03 Å of a smaller cell in that group."]}, "run_times": {"this_property": ["r²SCAN+rVV10 finite-difference Γ-point phonons with their ground state (3 atoms, 288 k-points): 19 s on 4 vCPUs (AMD EPYC).", "r²SCAN DFPT permittivity and Born charges with their ground state (3 atoms, 288 k-points, further k-points of its own for the field's response): 18 s on 4 vCPUs (AMD EPYC).", "Together these used 2.5 vCPU-minutes."]}}